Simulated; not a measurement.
{"property": "structure and energy of a dislocation's core", "host": "AlP", "host_structure": "zinc-blende", "dislocation": "perfect 60° dislocation", "burgers_vector": "1/2⟨110⟩, 3.87 Å long", "line": "⟨110⟩", "glide_plane": "{111}", "form": "P core: another bonding, which relaxed from the start 'shuffle set, reconstructed', split or spread over 6 Å; Al core: another bonding, which relaxed from the start 'shuffle set, reconstructed'", "series": "The perfect 60° dislocation by host and by form, and the dislocations of AlP.", "cell": "A periodic cell of 288 atoms, 7.7 Å long along the line, has two straight dislocations of opposite sign. Each lies 19 Å from the nearest other, and the cell was strained to cancel its mean stress, except along the line. They were begun undissociated, and the cell is too small for widely split partials. The two cores are chemically unlike, and can carry opposite charges, which shifts each one's electrostatic potential.", "method": "Plane-wave PAW DFT, at 0 K, with no vibrations or spin–orbit coupling. Every run has a cutoff of 330 eV (the middle of its fade, and below the program's default for many elements) and Gaussian smearing of 0.01 eV. r²SCAN relaxed the structures, at its own lattice. The values in HSE06 and a dielectric-dependent r²SCAN hybrid (13.6% exact exchange, which is 1/ε∞ in r²SCAN) are single points on those. Each supercell's energy follows the DFT code's search for lower electronic states, magnetic ones included. Forces are under 0.005 eV/Å on a 1×1×2 k-mesh that is shifted by a quarter step. The final energies and bands are on Γ-centred meshes, of 1×1×6 in r²SCAN, and 1×1×4 in HSE06 and the dielectric-dependent r²SCAN hybrid.", "search": "Classical potentials, fitted to other crystals of this sort or to this one, relaxed 9527 starts from elasticity, some after heating. DFT relaxed 4 of their low or well-known forms. The learned potential PET-MAD then relaxed 320 random leaps from the lowest, and DFT relaxed 4 of its other forms. Only neutral, stoichiometric cells of this period were tried.", "definition": "Energies are for each Å of one dislocation, as the mean of the two. The excess is over the same atoms in the perfect crystal, and depends on this cell. The core's energy is that less the array's anisotropic elastic energy, such that a lone dipole of width d along x has 2 E_core + 2 K ln(d/b). So it depends on the choice of b as the core's radius. The excess volume is the cell's over the crystal's for the same atoms, at the crystal's length along the line. Forms are compared by the core's energy, with r²SCAN's elastic energies in every method.", "known_errors": "This kind of calculation missed its check against measurements. Only 4 of 11 HSE06 level depths were within a factor of 1.5 (median error 61%), and those of partials in CdTe, ZnSe and GaN, which charge each other in these cells, were 680–850% too deep. r²SCAN matched 9 of 11 imaged forms, no better than guessing, missing AlN's edge and GaN's mixed core. Two spacings in CdTe were 1% and 11% too wide. Energies and bond lengths are unchecked. For the lowest forms of 12 partials and Lomer dislocations, a cell with 1.8 times the atoms changed the core's energy by 0.005 eV/Å (2%) on average, and the array's HSE06 gap by 0.05 eV (5%). Split and metallic cores can change several times as much. In 19 random cases, twice as many leaps from another seed found a lower form twice, by up to 0.015 eV/Å (4%), and once missed the first search's, by 0.07 eV/Å (12%). In 58 tests of r²SCAN, PBEsol and RPBE on small cells, these settings gave forces within 0.5% of those at 600 eV with the default cores.", "doubts": ["Some of these results are doubtful; see the notes after them."], "excess_energy_eV_per_ang": {"r²SCAN": 1.309, "HSE06": 1.291, "dielectric-dependent r²SCAN hybrid": 1.346}, "in_r²SCAN": {"core_energy_eV_per_ang": 0.622, "elastic_energy_eV_per_ang": 0.687, "prefactor_K_eV_per_ang": 0.482, "excess_volume_ang3_per_ang": 0.1, "crystal": {"lattice_ang": {"a": 5.478}, "stiffness_GPa": {"C11": 137, "C12": 67, "C44": 67}}}, "forms": {"energy_over_r²SCAN's_lowest_form_eV_per_ang": {"glide set, with a 5/7 ring and a single period (rings as seen along the line)": {"r²SCAN": 0.0, "HSE06": 0.0, "dielectric-dependent r²SCAN hybrid": 0.0}, "Al core: glide set, with a 5/7 ring and a single period; P core: another bonding, which relaxed from the start 'glide set, with a 5/7 ring and its core atoms paired along the line' (rings as seen along the line)": {"r²SCAN": 0.035, "HSE06": 0.033, "dielectric-dependent r²SCAN hybrid": 0.037}, "shuffle set, with a fivefold column": {"r²SCAN": 0.133, "HSE06": 0.136, "dielectric-dependent r²SCAN hybrid": 0.14}}}, "Kohn_Sham_levels": {"about": "In eV above the perfect crystal's valence edge, as the potential at the atoms farthest from the cores places it, and at the mesh's k-points. Each lowest_empty_level includes any fall that r²SCAN finds on a mesh with 3×3 points across the line, which catches valleys away from Γ. They include the shifts from the array's strain. Where has_gap is false, bands overlap or are partly filled. bands has up to four filled and four empty ones that reach into the gap (in a magnetic cell each is one spin's), each as its lowest and highest level, its filling, and at its end nearest mid-gap its shares within 2.3 bonds of the P core and the Al core (where an even spread gives 0.11).", "r²SCAN": {"crystal's_gap": 1.92, "highest_filled_level": 1.02, "lowest_empty_level": 1.21, "has_gap": true}, "HSE06": {"crystal's_gap": 2.28, "highest_filled_level": 1.09, "lowest_empty_level": 1.56, "has_gap": true, "bands": [[0.1, 0.31, 1.0, 0.03, 0.51], [0.19, 0.55, 1.0, 0.0, 0.6], [0.6, 0.88, 1.0, 0.89, 0.0], [0.8, 1.09, 1.0, 0.0, 0.89], [1.57, 1.64, 0.0, 0.85, 0.0], [2.12, 2.48, 0.0, 0.07, 0.15], [2.18, 2.76, 0.0, 0.09, 0.11]]}, "dielectric-dependent r²SCAN hybrid": {"crystal's_gap": 2.58, "highest_filled_level": 1.12, "lowest_empty_level": 1.79, "has_gap": true}}, "structure_in_r²SCAN": {"about": "z is along the line, and y normal to {111}. The atoms nearest to a core are given as element, x, y and z in Å from its middle, and Löwdin charge in e (less the cell's mean). Atoms count as bonded within 1.2 times the crystal's bond, and like ones that share no unlike neighbour within 1.22 times their covalent radii's sum and 1.4 bonds (1.5 if both lack a neighbour). A core is named after the element of most of its oddly bonded atoms.", "cell_ang": [[18.2, -18.94, -0.9], [22.15, 18.94, 0.66], [0.0, 0.0, 7.75]], "P core": {"period_ang": 7.75, "in_7.75_ang_of_line": {"rings_of_3_4_5_or_7_atoms": {"5": 7, "7": 5}, "atoms_without_their_four_usual_neighbours": {"Al bonded to 1 Al and 3 P": 1, "Al bonded to 1 Al and 4 P": 1, "Al bonded to 3 P": 1, "P bonded to 3 Al and 1 P": 4}}, "shortest_and_longest_bonds_ang": {"Al–P": [2.28, 2.67], "P–P": [2.24, 2.26], "Al–Al": [2.56, 2.56]}, "least_and_greatest_bond_angle_deg": [78, 158], "least_and_greatest_Voronoi_volume_percent_over_the_crystal's": [-6.7, 11.0], "electron's_potential_energy_around_it_over_the_far_atoms'_eV": -0.11, "atoms": ["P -0.34 -0.77 2.22 -0.15", "P -0.41 -0.97 6.04 -0.20", "Al -0.88 0.77 4.09 0.18", "Al -0.99 0.63 0.04 0.29", "Al 1.42 1.52 4.94 0.19", "Al 1.77 1.52 1.10 0.39", "Al 1.82 -1.63 6.57 0.37", "Al 1.87 -1.58 2.68 0.38", "P 2.48 0.61 6.84 -0.36", "P 2.57 0.62 3.05 -0.36", "P -1.78 -2.51 2.29 -0.20", "P -3.22 0.38 4.11 -0.38", "P -1.85 -2.67 6.21 -0.21", "P -3.30 0.33 0.20 -0.38", "P -1.25 3.14 7.34 -0.35", "P -1.31 3.25 3.41 -0.40", "Al -3.05 -1.96 4.24 0.37", "Al -3.10 -1.99 0.35 0.37", "P 2.69 -2.67 4.63 -0.39", "P 2.70 -2.68 0.76 -0.39", "P 1.86 3.77 5.15 -0.39", "P 1.84 3.79 1.30 -0.38", "Al 0.73 4.40 7.11 0.38", "Al 0.69 4.44 3.27 0.38"]}, "Al core": {"period_ang": 7.75, "in_7.75_ang_of_line": {"rings_of_3_4_5_or_7_atoms": {"5": 2}, "atoms_without_their_four_usual_neighbours": {"Al bonded to 1 Al and 3 P": 2, "Al bonded to 3 P": 2, "P bonded to 3 Al": 2}}, "shortest_and_longest_bonds_ang": {"Al–P": [2.28, 2.54], "Al–Al": [2.67, 2.67]}, "least_and_greatest_bond_angle_deg": [86, 153], "least_and_greatest_Voronoi_volume_percent_over_the_crystal's": [-8.6, 23.0], "electron's_potential_energy_around_it_over_the_far_atoms'_eV": 0.07, "atoms": ["P -1.42 0.14 0.96 -0.44", "Al 0.44 -1.49 5.99 0.23", "P -1.57 0.18 4.75 -0.46", "Al 1.75 0.82 5.71 0.22", "Al 0.33 -2.06 2.12 0.43", "Al 2.29 1.29 1.74 0.48", "Al -2.44 1.04 6.76 0.38", "Al -2.52 1.08 2.84 0.37", "P 1.42 -2.64 4.11 -0.36", "P 1.45 -2.65 0.17 -0.38", "P 3.13 0.43 3.76 -0.37", "P -1.53 -2.78 6.44 -0.39", "Al -2.51 -1.95 0.65 0.39", "Al -2.54 -1.94 4.56 0.39", "P 3.25 0.44 7.59 -0.37", "P -1.72 -2.93 2.58 -0.39", "P 1.48 3.32 5.33 -0.37", "P 1.53 3.50 1.45 -0.37", "P -2.07 3.47 6.94 -0.38", "P -2.07 3.49 3.05 -0.38", "Al 3.59 -1.91 3.94 0.39", "Al 3.61 -1.90 0.14 0.39", "Al 0.27 4.18 3.36 0.40", "Al 0.26 4.20 7.15 0.40"]}}, "notes_on_the_results": {"doubts": ["A core is split or spread over 6 Å, so its parts lie nearer to the other dislocation than its middle does, and its energy depends on this cell more than a compact one's."]}, "run_times": ["r²SCAN relaxations of a clean dipole's atoms and cell, in the DFT code, 7 runs (288 atoms): 238 to 734 s each on 16 vCPUs (AMD EPYC).", "r²SCAN band edges of a clean dipole, in the DFT code, 2 runs (288 atoms): 37 to 50 s each on 16 vCPUs (AMD EPYC).", "r²SCAN band edges of a clean dipole, in the DFT code (288 atoms): 19 s on one H200.", "r²SCAN single point of a clean dipole, with a search for lower electronic states, in the DFT code (288 atoms): 264 s on 16 vCPUs (AMD EPYC).", "HSE06 single point of a clean dipole, with a search for lower electronic states, in the DFT code (288 atoms): 30 s on one H200.", "dielectric-dependent r²SCAN hybrid single point of a clean dipole, with a search for lower electronic states, in the DFT code (288 atoms): 47 s on one H200.", "a search for other forms of the cores, with the learned potential PET-MAD, 2 runs (288 atoms): 465 to 579 s each on 16 vCPUs (AMD EPYC).", "r²SCAN single point of the perfect supercell, with a search for lower electronic states, in the DFT code (288 atoms): 145 s on 16 vCPUs (AMD EPYC).", "HSE06 single point of the perfect supercell, with a search for lower electronic states, in the DFT code (288 atoms): 24 s on one H200.", "dielectric-dependent r²SCAN hybrid single point of the perfect supercell, with a search for lower electronic states, in the DFT code (288 atoms): 34 s on one H200."]}